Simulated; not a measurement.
{"formula": "Sr4RhTi3O12", "space_group": "C2/m", "property": "phonon spectrum", "method": {"name": "harmonic phonons by finite displacements in r²SCAN", "program": "Our DFT code for the forces and phonopy 4.13 for the interpolation, with our own scripts for the force constants and sums", "known_error": "In our tests of r²SCAN, 11 of 136 crystals with a measured structure had an imaginary mode, and in 7 crystals whose lowest mode was at 20i to 73i cm⁻¹, VASP's lay within 9 cm⁻¹ of it."}, "notes": ["The force constants are from frozen waves at 6 distinct wavevectors, on a superlattice that is at least 11 Å across.", "The electrons are smeared by 0.15 eV, which weakens any anomaly that comes from the Fermi surface.", "The zone's boundary is listed only where a wave doubles the cell.", "The k-points can move a metal's low modes far: in our tests a denser mesh raised one by half in one metal, and made a large imaginary one real in another.", "The spectrum is that of this magnetic state, and weak moments that the real metal lacks could hide an instability.", "The dispersion's lines are in the reciprocal axes of the conventional cell, and run from Γ up to the wave that doubles the primitive cell. A point with * is interpolated, which is least sure for the lowest branches, and can make a real mode imaginary.", "A negative frequency is an imaginary one.", "Wavevectors q are in the reciprocal axes of the conventional cell.", "The remaining notes are on the crystal's structure and ground state.", "Without a U, r²SCAN can turn an insulating oxide or halide with moments into a metal.", "r²SCAN can give a metal moments that are too large, or that the real one lacks, and can choose the wrong order."], "caution": "Some of these results are doubtful; see the notes after them.", "structure": {"cell": {"a": 7.782, "b": 7.837, "c": 7.823, "beta": 90.02}, "sites": [["Sr", "8j", 0.2497, 0.2501, 0.2517], ["Rh", "2a", 0, 0, 0], ["Ti", "2b", 0, 0.5, 0], ["Ti", "2c", 0, 0, 0.5], ["Ti", "2d", 0, 0.5, 0.5], ["O", "4g", 0, 0.2528, 0], ["O", "4h", 0, 0.2508, 0.5], ["O", "4i", 0.0211, 0, 0.7463], ["O", "4i", 0.2502, 0, 0.4803], ["O", "4i", 0.2507, 0, 0.0209], ["O", "4i", 0.4804, 0, 0.7498]], "relaxed_in": "r²SCAN", "starting_structure": "a guess, made by putting other elements into another crystal's structure, and relaxing or resizing it with learned potentials"}, "values": {"has_imaginary_modes": true, "most_imaginary_frequency_cm-1": -363, "most_imaginary_at": "q = (1, 0, 1/2)", "highest_frequency_cm-1": 838, "optical_frequencies_at_gamma_cm-1": [15, 40, 54, 88, 99, 103, 106, 107, 110, 116, 118, 125, 140, 140, 143, 159, 161, 161, 163, 169, 176, 260, 271, 272, 275, 280, 287, 290, 293, 294, 295, 308, 319, 324, 330, 369, 372, 372, 415, 428, 430, 458, 462, 464, 487, 489, 501, 505, 519, 522, 538, 556, 562, 568, 732, 785, 823], "frequencies_at_zone_boundary_cm-1": {"q = (1, 0, 1/2)": [-363, 101, 103, 106, 107, 108, 111, 112, 112, 114, 118, 119, 119, 136, 136, 165, 168, 172, 186, 191, 200, 208, 236, 244, 248, 253, 257, 272, 277, 279, 282, 284, 316, 317, 327, 335, 335, 338, 365, 373, 376, 379, 380, 387, 444, 447, 452, 484, 488, 511, 514, 519, 521, 546, 561, 564, 570, 774, 777, 784], "q = (1/2, 1/2, 1/2)": [-138, 100, 102, 102, 103, 108, 109, 111, 113, 114, 115, 118, 119, 171, 174, 178, 180, 182, 183, 188, 197, 205, 210, 215, 226, 259, 268, 279, 280, 287, 300, 314, 314, 315, 327, 331, 336, 343, 351, 367, 379, 388, 391, 394, 395, 445, 466, 469, 514, 517, 518, 528, 531, 560, 578, 584, 597, 792, 797, 798], "q = (1/2, 1/2, 0)": [-83, 83, 94, 94, 99, 108, 109, 115, 122, 123, 128, 129, 132, 142, 163, 170, 176, 180, 182, 184, 184, 195, 196, 201, 217, 238, 252, 266, 278, 292, 298, 306, 313, 315, 323, 336, 351, 352, 354, 362, 368, 383, 407, 413, 423, 448, 461, 483, 504, 514, 519, 521, 526, 554, 563, 584, 597, 775, 794, 802], "q = (0, 0, 1/2)": [-15, -3, 48, 70, 76, 83, 91, 107, 121, 124, 126, 127, 127, 132, 135, 135, 142, 142, 154, 162, 165, 170, 178, 180, 181, 216, 226, 273, 274, 285, 288, 299, 300, 308, 314, 322, 325, 360, 360, 366, 368, 420, 420, 423, 440, 460, 461, 462, 496, 511, 521, 523, 523, 532, 555, 566, 579, 742, 796, 820], "q = (1, 0, 0)": [58, 76, 101, 107, 108, 108, 109, 111, 111, 115, 116, 119, 120, 126, 127, 135, 149, 151, 154, 154, 209, 255, 261, 265, 273, 277, 278, 281, 283, 285, 287, 295, 313, 316, 316, 317, 328, 329, 331, 339, 352, 390, 397, 407, 455, 457, 471, 481, 487, 499, 505, 513, 514, 550, 551, 561, 565, 746, 779, 791]}, "dispersion_cm-1": {"(ζ, 0, 0)": {"ζ = 0": [0, 0, 0, 15, 40, 54, 88, 99, 103, 106, 107, 110, 116, 118, 125, 139, 140, 143, 159, 161, 161, 163, 169, 176, 260, 271, 272, 275, 280, 287, 290, 293, 294, 295, 308, 319, 324, 330, 369, 371, 372, 415, 428, 430, 458, 462, 464, 487, 489, 501, 505, 519, 522, 538, 556, 562, 568, 732, 785, 823], "ζ = 1/2*": [32, 55, 76, 103, 107, 107, 108, 111, 114, 121, 122, 125, 126, 132, 145, 154, 157, 168, 171, 175, 176, 191, 207, 227, 237, 251, 265, 277, 278, 287, 291, 297, 299, 303, 310, 324, 331, 352, 360, 362, 380, 398, 400, 419, 429, 444, 476, 490, 494, 498, 520, 526, 536, 556, 574, 587, 597, 750, 785, 833], "ζ = 1": [58, 76, 101, 107, 108, 108, 109, 111, 111, 115, 116, 119, 120, 126, 127, 135, 149, 151, 154, 154, 209, 255, 261, 265, 273, 277, 278, 281, 283, 285, 287, 295, 313, 316, 316, 317, 328, 329, 331, 339, 352, 390, 397, 407, 455, 457, 471, 481, 487, 499, 505, 513, 514, 550, 551, 561, 565, 746, 779, 791]}, "(0, ζ, 0)": {"ζ = 0": [0, 0, 0, 15, 40, 54, 88, 99, 103, 106, 107, 110, 116, 118, 125, 139, 140, 143, 159, 161, 161, 163, 169, 176, 260, 271, 272, 275, 280, 287, 290, 293, 294, 295, 308, 319, 324, 330, 369, 371, 372, 415, 428, 430, 458, 462, 464, 487, 489, 501, 505, 519, 522, 538, 556, 562, 568, 732, 785, 823], "ζ = 1/12*": [-9, 13, 17, 35, 50, 60, 100, 100, 103, 108, 109, 109, 116, 118, 126, 139, 140, 142, 159, 161, 161, 168, 171, 178, 256, 269, 272, 274, 279, 285, 293, 294, 295, 297, 309, 315, 324, 335, 369, 370, 371, 415, 428, 430, 451, 453, 475, 488, 489, 501, 505, 519, 522, 537, 555, 562, 568, 731, 785, 823], "ζ = 1/2*": [66, 74, 79, 101, 106, 106, 108, 110, 112, 123, 124, 126, 133, 136, 137, 144, 155, 174, 176, 184, 190, 191, 218, 220, 229, 242, 275, 279, 287, 288, 293, 296, 297, 302, 317, 330, 341, 350, 357, 365, 376, 386, 389, 415, 432, 440, 471, 490, 497, 498, 506, 513, 518, 530, 556, 559, 566, 733, 781, 809], "ζ = 1": [58, 76, 101, 107, 108, 108, 109, 111, 111, 115, 116, 119, 120, 126, 127, 135, 149, 151, 154, 154, 209, 255, 261, 265, 273, 277, 278, 281, 283, 285, 287, 295, 313, 316, 316, 317, 328, 329, 331, 339, 352, 390, 397, 407, 455, 457, 471, 481, 487, 499, 505, 513, 514, 550, 551, 561, 565, 746, 779, 791]}, "(0, 0, ζ)": {"ζ = 0": [0, 0, 0, 15, 40, 54, 88, 99, 103, 106, 107, 110, 116, 118, 125, 139, 140, 143, 159, 161, 161, 163, 169, 176, 260, 271, 272, 275, 280, 287, 290, 293, 294, 295, 308, 319, 324, 330, 369, 371, 372, 415, 428, 430, 458, 462, 464, 487, 489, 501, 505, 519, 522, 538, 556, 562, 568, 732, 785, 823], "ζ = 1/4*": [-4, 44, 48, 51, 75, 90, 95, 95, 107, 118, 119, 121, 124, 125, 136, 137, 137, 145, 160, 161, 161, 172, 172, 206, 224, 236, 237, 258, 278, 281, 286, 291, 298, 300, 314, 318, 341, 342, 354, 373, 373, 417, 424, 426, 454, 459, 462, 463, 494, 506, 515, 520, 523, 531, 555, 567, 574, 737, 790, 823], "ζ = 1/2": [-15, -3, 48, 70, 76, 83, 91, 107, 121, 124, 126, 127, 127, 132, 135, 135, 142, 142, 154, 162, 165, 170, 178, 180, 181, 216, 226, 273, 274, 285, 288, 299, 300, 308, 314, 322, 325, 360, 360, 366, 368, 420, 420, 423, 440, 460, 461, 462, 496, 511, 521, 523, 523, 532, 555, 566, 579, 742, 796, 820]}}, "density_of_states": {"bin_width_cm-1": 50, "percent_of_modes": [0, 5, 18, 11, 8, 9, 10, 7, 6, 5, 8, 5, 0, 0, 1, 3, 1], "percent_imaginary": 1.0}, "mean_frequency_cm-1": null, "zero_point_energy_meV_per_atom": null, "vibrational_entropy_J_per_K_mol_atoms": null, "isochoric_heat_capacity_J_per_K_mol_atoms": null}, "ground_state": {"method": "r²SCAN", "program": "our DFT code", "energy_above_hull_meV_per_atom": 3, "magnetic_order": "ferromagnetic"}, "notes_on_the_results": {"notes": ["The imaginary modes weren't calculated again with more k-points, although too few can make one where the bands are steep.", "There are imaginary modes at 4 of the 6 wavevectors that were calculated. The lowest calculated mode is 363i cm⁻¹ at q = (1, 0, 1/2). It has 72% of its kinetic energy on O and 27% on Ti, and moves the atoms mostly along c. O moves furthest. So in r²SCAN the crystal would distort at 0 K, but that functional can invent such a mode in a magnetic metal. In our test it gave a stable ferromagnet (hcp Co) a mode of about 250i cm⁻¹ in two codes, where PBEsol has a real one at 266 cm⁻¹.", "The sums over the modes don't count as values, since they need every mode to be real. With every imaginary mode, which is 1.0% of all, taken as a real one of the same size, the sums over the zone give a mean frequency of 313 cm⁻¹, a zero-point energy of 58.1 meV per atom, and at 298 K an entropy of 22.1 and a heat capacity of 20.2 J/(K·mol of atoms). The lowest gap in the spectrum runs from 631 to 728 cm⁻¹.", "It's calculated as a metal, without LO–TO splitting, so if the real crystal has a gap, the top of each band of modes may be too low.", "The forces are those of its calculated ferromagnetic order at 0 K.", "The remaining notes are on the crystal's structure and ground state.", "The crystal's relaxation began in space group P-1 with 20 atoms in the primitive cell, and ended within 0.03 Å of the higher symmetry of space group C2/m.", "The ground state's Fermi level lies about 0.6 eV below a gap of about 1.0 eV, with 1 hole between them for every 20 atoms.", "The ground state leaves out spin–orbit coupling, which is strong on Rh, and can change or remove the moments, and with them the order and any gap."]}, "run_times": {"this_property": ["Our DFT code, r²SCAN single point, 166 runs (spin-polarised): from 35 s (20 atoms, 240 k-points) to 3.3 min (40 atoms, 120 k-points) on 16 vCPUs (AMD EPYC), summing to 5.8 h.", "phonopy, phonon spectrum and thermal properties from given force constants (20 atoms): 3 s on 4 vCPUs (AMD EPYC).", "phonopy, phonon density of states from given force constants (20 atoms): 2 s on 4 vCPUs (AMD EPYC).", "phonopy, phonon dispersion from given force constants (20 atoms): 2 s on 4 vCPUs (AMD EPYC).", "Together these used 92 vCPU-hours."]}}